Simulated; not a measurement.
{"series": "Adsorption of the hydrogen halides on hydroxylated monoclinic ZrO₂(-111), with 4.5 bridging OH per nm², beyond DFT", "what_changes": "the halogen", "about": "These values are gathered from the members' own records, and the series may have further members that aren't given here. A pair of members is compared in the methods that have both. The methods disagree on it if two put it in opposite orders, each by more than any stated margin, and it's otherwise too close to tell if one is within that margin. Signs are counted likewise. A percentage is null where the mean size is within the margin. Agreement between methods doesn't show that they're right.", "quantities": [{"quantity": "adsorption energy, in eV", "methods_and_checks": ["Plane-wave PAW DFT, with one adsorbate in a periodic slab's cell. A learned potential proposed the poses, r²SCAN+rVV10 relaxed the best, and the other functionals took its lowest structure, which they relaxed again on metals and left as it was elsewhere, so another form may be lower in them. Each value is for the lowest structure found in which the adsorbate stays whole, counted from the clean slab and the free adsorbate, and is negative for binding. A member that reacted in every start, or in effect in its lowest structure, is missing. Reactions weren't searched for and no barrier was calculated, so a member with no remark on a lower product may be only metastable too. Members can also differ in their cell, as each one's coverage shows, and unlike surfaces in their slab's thickness and in how fully they're ended. The methods beyond DFT are single points on r²SCAN+rVV10's structures. The RPA takes the whole slab and PBEsol's orbitals, and rSE adds renormalised single excitations. A CCSD(T)-corrected value is RPA+rSE's on the slab, or failing that r²SCAN+rVV10's, plus CCSD(T)'s difference from it on a capped cluster."], "members": [{"member": "HF", "note": "0.8 per nm²; F bonded to the surface's Zr at 2.26 Å, hydrogen-bonded; the search also met a lower product of a reaction, at -1.77 eV in r²SCAN+rVV10; in r²SCAN+rVV10 its class is unchecked against measurements; in RPA+rSE its class is unchecked against measurements", "RPA+rSE": -0.88, "RPA": -0.71, "r²SCAN+rVV10": -0.99, "rev-vdW-DF2": -0.84, "RPBE-D3": -0.69, "HSE06-D3": -0.84, "ωB97M-V": -0.85}, {"member": "HBr", "note": "0.8 per nm²; Br bonded to the surface's Zr at 3.11 Å; the search also met a lower product of a reaction, at -1.92 eV in r²SCAN+rVV10; in r²SCAN+rVV10 its class is unchecked against measurements; in RPA+rSE its class is unchecked against measurements", "RPA+rSE": -0.44, "RPA": -0.34, "r²SCAN+rVV10": -0.44, "rev-vdW-DF2": -0.36, "RPBE-D3": -0.31, "HSE06-D3": -0.49, "ωB97M-V": -0.46}], "agreement": {"margin": 0.05, "all methods": {"on_each_member's_sign": {"agree": 2, "disagree": 0}, "on_each_pair's_order": {"agree": 1, "disagree": 0}}, "RPA against RPA+rSE": {"on_each_member's_sign": {"agree": 2, "disagree": 0}, "on_each_pair's_order": {"agree": 1, "disagree": 0}, "mean_difference": 0.135, "mean_absolute_difference_as_percent_of_the_mean_size": 20.5, "mean_absolute_difference_in_changes_between_members_as_percent_of_their_mean_size": 15.9}, "r²SCAN+rVV10 against RPA+rSE": {"on_each_member's_sign": {"agree": 2, "disagree": 0}, "on_each_pair's_order": {"agree": 1, "disagree": 0}, "mean_difference": -0.055, "mean_absolute_difference_as_percent_of_the_mean_size": 8.3, "mean_absolute_difference_in_changes_between_members_as_percent_of_their_mean_size": 25.0}, "rev-vdW-DF2 against RPA+rSE": {"on_each_member's_sign": {"agree": 2, "disagree": 0}, "on_each_pair's_order": {"agree": 1, "disagree": 0}, "mean_difference": 0.06, "mean_absolute_difference_as_percent_of_the_mean_size": 9.1, "mean_absolute_difference_in_changes_between_members_as_percent_of_their_mean_size": 9.1}, "RPBE-D3 against RPA+rSE": {"on_each_member's_sign": {"agree": 2, "disagree": 0}, "on_each_pair's_order": {"agree": 1, "disagree": 0}, "mean_difference": 0.16, "mean_absolute_difference_as_percent_of_the_mean_size": 24.2, "mean_absolute_difference_in_changes_between_members_as_percent_of_their_mean_size": 13.6}, "HSE06-D3 against RPA+rSE": {"on_each_member's_sign": {"agree": 2, "disagree": 0}, "on_each_pair's_order": {"agree": 1, "disagree": 0}, "mean_difference": -0.005, "mean_absolute_difference_as_percent_of_the_mean_size": 6.8, "mean_absolute_difference_in_changes_between_members_as_percent_of_their_mean_size": 20.5}, "ωB97M-V against RPA+rSE": {"on_each_member's_sign": {"agree": 2, "disagree": 0}, "on_each_pair's_order": {"agree": 1, "disagree": 0}, "mean_difference": 0.005, "mean_absolute_difference_as_percent_of_the_mean_size": 3.8, "mean_absolute_difference_in_changes_between_members_as_percent_of_their_mean_size": 11.4}}}]}